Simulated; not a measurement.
{"material": "Pm-3m ZrRu(110) on Imm2 SrSi₆N₈(100)", "family": "metals on semiconductors and insulators", "design": {"substrate": "SrSi6N8", "film": "ZrRu", "fit": 1}, "method": "One abrupt interface between two stoichiometric slabs in vacuum, at 0 K, with the film strained to the substrate. Indices are on the axes of each space group's standard setting. Each crystal was relaxed beforehand in r²SCAN+rVV10 in VASP. The learned potential PET-MAD ranked its faces and endings, and with D3 chose the arrangement, and but for magnetic metals and some other magnets set the film's thinning and inner displacements and each slab's far face, which DFT holds as they are. r²SCAN+rVV10 in our DFT code (PAW, 480 eV, dipole correction) relaxed up to 6 Å on each side of the interface, and the same atoms of each slab alone, for up to three pairs of endings. The values are those of the pair with the highest work of separation less the cost of its two cuts, which is the potential's less what the bare slabs gain in DFT. Band edges are those of the unstrained bulk crystals in HSE06, plus any spin–orbit shift from r²SCAN in VASP, lined up by the atoms' potentials in each slab's middle, and followed to the interface along any field there.", "check_against_measurements": {"summary": "The barriers were compared with published measurements on 249 pairs, whatever face was measured and with a pair's two barriers related by its measured gap, and were 0.45 eV off for electrons and 0.53 for holes (root mean square), with the largest misses on wide gaps. Their differences between two substrates under one metal beat predicting none, though for electrons only narrowly without the gaps of over 5 eV, but those between two metals on one substrate didn't: they were 0.44 eV off against 0.38, though 70% of those measured at 0.2 eV or more had the right sign. The works were compared with those of 62 pairs, mostly from liquid drops on ceramics or glass and then raised by 28% (the median by which the solid metals' calculated surface energies exceed their liquids' measured surface tensions), and were 0.76 J/m² too high on average, most of all on nitrides, SiC and diamond, and their differences were worse than predicting none (1.04 against 0.54 J/m²). The dipole is unchecked. Where two metals' barriers were calculated to differ by 0.65 eV or more, the measured difference was typically a third of that, so a ranking of metals is the calculation's, and may not hold in real contacts. The 25 electron barriers that were calculated at 0.6 eV or less, with 1.5 eV or more for holes, were 0.5 eV too low on average. About a fifth of the library was added after this comparison: most of its magnets, ordered alloys and semimetals, every crystal of over 24 atoms, and those with Pr, Nd or a noble gas. Eleven electron barriers with those metals, seven of them Cr's, were then 0.77 eV off, or 0.43 without Cr on BN, which was 2.2 eV too low. Three more were stopped unfinished.", "properties": {"electron barrier": {"bar": "missed, with an error in a change of substrate of 0.63 eV, against a bar of 0.40 and 1.31 for predicting no change", "least_change_taken_as_resolved": "0.65 eV"}, "hole barrier": {"bar": "missed, with an error in a change of substrate of 0.80 eV, against a bar of 0.40 and 1.71 for predicting no change", "least_change_taken_as_resolved": "0.8 eV"}}, "failed": {"a barrier's change between two metals on one substrate": "an error of 0.44 eV, against a bar of 0.40 and 0.38 for predicting no change", "work of separation": "an error in a change of 1.04 J/m², against a bar of 0.45 and 0.54 for predicting no change"}}, "known_limit": "Against measurements of liquid metals on crystals with a gap, this method's works of separation did worse than predicting no change. They are those of ideal, clean faces, and can be many times the measured ones, above all on diamond, SiC and nitrides. Our DFT code often warns that a k-mesh, which is shifted off Γ, lacks the crystal's symmetry. For 107 bulk crystals with that warning, the HSE06 gaps were within 0.1 eV of VASP's. Its effect on the slabs is untested.", "warnings": ["Nothing tests how far the two crystals would react in time, or whether this interface could be grown. Other faces, endings or oxygen contents can give very different values."], "caution": "Some of these results are doubtful; see the notes after them.", "substrate": {"formula": "SrSi6N8", "space_group": "Imm2", "lattice_lengths_A": [7.863, 9.268, 4.807], "face": "(100)", "cells_in_the_ending": 1, "outer_planes_before_relaxing": "N, Si₂N₂ at 0.8 Å, SrSi₂N₂ at 2.3 Å (the cut goes through a plane of Si₂N₃, and leaves it partly filled, with N)", "on_the_relaxed_bare_face": "each element's outermost atom lies at a depth of 0.0 Å for N, 0.8 Å for Si and 2.4 Å for Sr", "hse06_gap_eV": 4.44, "r2scan_rvv10_gap_without_spin_orbit_coupling_eV": 3.67, "spin_orbit_coupling_included": true, "bare_ionisation_energy_eV": 7.42, "bare_electron_affinity_eV": 2.98}, "film": {"formula": "ZrRu", "space_group": "Pm-3m", "lattice_lengths_A": [3.254, 3.254, 3.254], "face": "(110)", "cells_in_the_ending": 1, "outer_planes_before_relaxing": "ZrRu, ZrRu at 2.3 Å", "on_the_relaxed_bare_face": "each element's outermost atom lies at a depth of 0.0 Å for Zr and 0.2 Å for Ru", "note": "The lattice lengths are the unstrained crystal's, and the bare levels the strained film's.", "bare_work_function_eV": 4.33}, "fit": "6 cells of ZrRu(110) on 2 of SrSi₆N₈(100), with [1-10] along [010], in 89.1 Å² and 210 atoms; the film is strained by +0.7% and −1.5% in the plane and +0.1% along its normal", "values": {"electron_barrier_eV": 1.55, "hole_barrier_eV": 2.89, "work_of_separation_J_per_m2": 3.07, "shortest_distance_across_A": 2.1, "interface_dipole_eV": -0.2}, "standard_errors": {}, "definitions": {"electron_barrier_eV": "The substrate's conduction edge less the Fermi level.", "hole_barrier_eV": "The Fermi level less the substrate's valence edge.", "work_of_separation_J_per_m2": "The energy to part the interface into two relaxed slabs, with the film still strained.", "shortest_distance_across_A": "The shortest distance between an atom of the substrate and one of the film.", "interface_dipole_eV": "How far joining raises the film's levels against the substrate's, from where a common vacuum level puts them."}, "search": ["the learned potential PET-MAD, with D3's dispersion, relaxed 32 placings, and has a work of separation of 3.25 J/m² for this one", "SrSi₆N₈ ends, before relaxing and in one cell of its face, in N, Si₂N₂ at 0.8 Å, SrSi₂N₂ at 2.3 Å (the cut goes through a plane of Si₂N₃, and leaves it partly filled, with N)", "ZrRu ends, before relaxing and in one cell of its face, in ZrRu, ZrRu at 2.3 Å"], "other_endings": [], "bonding": "shortest distance across 2.10 Å (Ru–N, the film's atom first); contacts within 1.17 times their covalent radii and 0.7 Å of both atoms' shortest: Ru–N 5.6 per nm² at 2.10–2.50 Å, Zr–N 9.0 per nm² at 2.12–2.55 Å, Ru–Si 6.7 per nm² at 2.28–2.83 Å, Zr–Si 5.6 per nm² at 2.75–2.96 Å", "structure": {"cell_A": [[0.0, 9.268, 0.0], [-9.613, 0.0, 0.0], [0.0, 0.0, 44.8]], "symbols": "N Si Si N N Sr Si Si N N N N Si Si N N Si Si N N Sr Si Si N N N N Si Si N N Si Si N N Sr Si Si N N N N Si Si N N Si Si N N Sr Si Si N N N N Si Si N N Si Si N N Sr Si Si N N N N Si Si N N Si Si N N Sr Si Si N N N N Si Si N N Si Si N N Sr Si Si N N N N Si Si N N Si Si N N Sr Si Si N N N N Si Si N N Si Si N N Sr Si Si N N N N Si Si N N Si Si N N Sr Si Si N N N N Si Si N Zr Ru Zr Ru Zr Ru Zr Ru Zr Ru Zr Ru Zr Ru Zr Ru Zr Ru Zr Ru Zr Ru Zr Ru Zr Ru Zr Ru Zr Ru Zr Ru Zr Ru Zr Ru Zr Ru Zr Ru Zr Ru Zr Ru Zr Ru Zr Ru Zr Ru Zr Ru Zr Ru Zr Ru Zr Ru Zr Ru", "substrate_atoms": 150, "positions_from_the_learned_potential_A": [[-4.46, 4.64, 7.1], [-0.22, 3.32, 7.89], [-0.22, 5.95, 7.89], [-1.66, 2.55, 7.91], [-1.66, 6.73, 7.91], [-0.06, 9.26, 9.55], [-2.43, 5.91, 9.19], [-2.43, 3.36, 9.19], [-4.11, 6.42, 9.28], [-4.11, 2.85, 9.28], [-1.75, 6.45, 10.74], [-1.75, 2.81, 10.73], [-0.04, 6.13, 10.88], [-0.04, 3.14, 10.88], [-2.19, 9.27, 10.91], [-4.5, 4.63, 11.54], [-2.46, 7.76, 11.63], [-2.46, 1.51, 11.63], [-4.17, 7.45, 11.79], [-4.17, 1.81, 11.79], [-2.4, 4.63, 13.22], [-0.09, 1.18, 13.22], [-0.09, 8.09, 13.22], [-1.75, 1.7, 13.22], [-1.75, 7.57, 13.22], [-4.16, 1.83, 14.66], [-4.16, 7.44, 14.66], [-2.46, 1.49, 14.82], [-2.46, 7.78, 14.82], [-4.54, 4.63, 14.86], [-2.14, 0.0, 15.52], [-0.05, 3.15, 15.56], [-0.05, 6.12, 15.56], [-1.76, 2.81, 15.72], [-1.76, 6.46, 15.72], [-0.0, 0.0, 17.16], [-2.49, 5.81, 17.16], [-2.49, 3.46, 17.16], [-4.16, 6.34, 17.16], [-4.16, 2.93, 17.16], [-1.76, 6.46, 18.59], [-1.76, 2.81, 18.59], [-0.05, 6.12, 18.76], [-0.05, 3.15, 18.76], [-2.14, 0.0, 18.79], [-4.54, 4.63, 19.45], [-2.46, 7.78, 19.49], [-2.46, 1.49, 19.49], [-4.16, 7.44, 19.66], [-4.16, 1.83, 19.66], [-2.4, 4.63, 21.09], [-0.09, 1.18, 21.09], [-0.09, 8.09, 21.09], [-1.75, 1.7, 21.09], [-1.75, 7.57, 21.09], [-4.15, 1.84, 22.51], [-4.18, 7.47, 22.55], [-2.45, 1.52, 22.68], [-2.47, 7.78, 22.7], [-4.44, 4.67, 22.84], [-2.18, 0.02, 23.4], [-0.04, 3.18, 23.41], [-0.1, 6.17, 23.48], [-1.73, 2.81, 23.61], [-1.79, 6.52, 23.71], [-9.44, 0.17, 24.51], [-2.48, 5.84, 25.19], [-2.41, 3.41, 25.12], [-4.15, 6.45, 25.09], [-4.05, 2.81, 25.03], [-1.7, 6.23, 26.75], [-1.57, 2.76, 26.49], [-0.17, 7.21, 26.52], [-9.48, 2.98, 26.57], [-4.96, 4.57, 27.12], [-9.26, 4.64, 7.1], [-5.03, 3.32, 7.89], [-5.03, 5.95, 7.89], [-6.46, 2.55, 7.91], [-6.46, 6.73, 7.91], [-4.87, 9.26, 9.55], [-7.24, 5.91, 9.19], [-7.24, 3.36, 9.19], [-8.91, 6.42, 9.28], [-8.91, 2.85, 9.28], [-6.56, 6.45, 10.74], [-6.56, 2.81, 10.73], [-4.85, 6.13, 10.88], [-4.85, 3.14, 10.88], [-7.0, 9.27, 10.91], [-9.31, 4.63, 11.54], [-7.26, 7.76, 11.63], [-7.26, 1.51, 11.63], [-8.97, 7.45, 11.79], [-8.97, 1.81, 11.79], [-7.21, 4.63, 13.22], [-4.9, 1.18, 13.22], [-4.9, 8.09, 13.22], [-6.56, 1.7, 13.22], [-6.56, 7.57, 13.22], [-8.97, 1.83, 14.66], [-8.97, 7.44, 14.66], [-7.26, 1.49, 14.82], [-7.26, 7.78, 14.82], [-9.35, 4.63, 14.86], [-6.94, 0.0, 15.52], [-4.86, 3.15, 15.56], [-4.86, 6.12, 15.56], [-6.56, 2.81, 15.72], [-6.56, 6.46, 15.72], [-4.81, 0.0, 17.16], [-7.3, 5.81, 17.16], [-7.3, 3.46, 17.16], [-8.96, 6.34, 17.16], [-8.96, 2.93, 17.16], [-6.56, 6.46, 18.59], [-6.56, 2.81, 18.59], [-4.86, 6.12, 18.76], [-4.86, 3.15, 18.76], [-6.94, 0.0, 18.79], [-9.35, 4.63, 19.45], [-7.26, 7.78, 19.49], [-7.26, 1.49, 19.49], [-8.97, 7.44, 19.66], [-8.97, 1.83, 19.66], [-7.21, 4.63, 21.09], [-4.9, 1.18, 21.09], [-4.9, 8.09, 21.09], [-6.56, 1.7, 21.09], [-6.56, 7.57, 21.09], [-8.95, 1.87, 22.48], [-8.99, 7.47, 22.54], [-7.24, 1.53, 22.65], [-7.27, 7.76, 22.69], [-9.36, 4.69, 22.78], [-6.99, 0.02, 23.38], [-4.81, 3.17, 23.42], [-4.86, 6.15, 23.49], [-6.52, 2.87, 23.49], [-6.58, 6.47, 23.64], [-4.76, 0.07, 24.68], [-7.41, 5.8, 25.08], [-7.25, 3.32, 25.01], [-9.03, 6.45, 25.05], [-8.9, 2.79, 24.94], [-6.75, 6.53, 26.48], [-6.49, 2.21, 26.12], [-5.05, 6.56, 26.57], [-4.98, 2.92, 26.48], [-8.57, 4.34, 27.16], [-3.42, 5.34, 37.7], [-5.02, 7.65, 37.46], [-3.42, 7.66, 35.39], [-5.03, 5.34, 35.37], [-3.43, 5.34, 33.05], [-5.03, 7.66, 33.05], [-3.43, 7.69, 30.73], [-5.04, 5.38, 30.74], [-3.4, 5.37, 28.43], [-4.9, 7.85, 28.52], [-3.42, 0.71, 37.7], [-5.02, 3.02, 37.46], [-3.42, 3.02, 35.39], [-5.03, 0.7, 35.37], [-3.43, 0.71, 33.05], [-5.03, 3.02, 33.05], [-3.42, 3.05, 30.83], [-5.02, 0.74, 30.73], [-3.42, 0.75, 28.42], [-4.94, 3.06, 28.76], [-6.62, 5.34, 37.7], [-8.23, 7.65, 37.46], [-6.63, 7.66, 35.39], [-8.23, 5.34, 35.37], [-6.63, 5.34, 33.05], [-8.23, 7.66, 33.05], [-6.62, 7.69, 30.62], [-8.24, 5.34, 30.72], [-6.81, 5.2, 28.24], [-8.24, 7.7, 28.31], [-6.62, 0.71, 37.7], [-8.23, 3.02, 37.46], [-6.63, 3.02, 35.39], [-8.23, 0.7, 35.37], [-6.63, 0.71, 33.05], [-8.23, 3.02, 33.05], [-6.64, 3.0, 30.8], [-8.23, 0.65, 30.7], [-6.62, 0.98, 28.02], [-8.35, 2.87, 28.68], [-0.22, 5.34, 37.7], [-1.82, 7.65, 37.46], [-0.22, 7.66, 35.39], [-1.82, 5.34, 35.37], [-0.22, 5.34, 33.05], [-1.82, 7.66, 33.05], [-0.2, 7.65, 30.71], [-1.84, 5.34, 30.78], [-0.33, 5.27, 28.46], [-1.83, 7.74, 28.51], [-0.22, 0.71, 37.7], [-1.82, 3.02, 37.46], [-0.22, 3.02, 35.39], [-1.82, 0.7, 35.37], [-0.22, 0.71, 33.05], [-1.82, 3.02, 33.05], [-0.23, 2.99, 30.78], [-1.83, 0.7, 30.72], [-0.22, 0.6, 28.33], [-1.83, 3.06, 28.64]], "relaxed_positions_A": [[-4.46, 4.64, 7.1], [-0.22, 3.32, 7.89], [-0.22, 5.95, 7.89], [-1.66, 2.55, 7.91], [-1.66, 6.73, 7.91], [-0.06, 9.26, 9.55], [-2.43, 5.91, 9.19], [-2.43, 3.36, 9.19], [-4.11, 6.42, 9.28], [-4.11, 2.85, 9.28], [-1.75, 6.45, 10.74], [-1.75, 2.81, 10.73], [-0.04, 6.13, 10.88], [-0.04, 3.14, 10.88], [-2.19, 9.27, 10.91], [-4.5, 4.63, 11.54], [-2.46, 7.76, 11.63], [-2.46, 1.51, 11.63], [-4.17, 7.45, 11.79], [-4.17, 1.81, 11.79], [-2.4, 4.63, 13.22], [-0.09, 1.18, 13.22], [-0.09, 8.09, 13.22], [-1.75, 1.7, 13.22], [-1.75, 7.57, 13.22], [-4.16, 1.83, 14.66], [-4.16, 7.44, 14.66], [-2.46, 1.49, 14.82], [-2.46, 7.78, 14.82], [-4.54, 4.63, 14.86], [-2.14, 0.0, 15.52], [-0.05, 3.15, 15.56], [-0.05, 6.12, 15.56], [-1.76, 2.81, 15.72], [-1.76, 6.46, 15.72], [-0.0, 0.0, 17.16], [-2.49, 5.81, 17.16], [-2.49, 3.46, 17.16], [-4.16, 6.34, 17.16], [-4.16, 2.93, 17.16], [-1.76, 6.46, 18.59], [-1.76, 2.81, 18.59], [-0.05, 6.12, 18.76], [-0.05, 3.15, 18.76], [-2.14, 0.0, 18.79], [-4.54, 4.63, 19.45], [-2.46, 7.78, 19.49], [-2.46, 1.49, 19.49], [-4.16, 7.44, 19.66], [-4.16, 1.83, 19.66], [-2.4, 4.63, 21.09], [-0.09, 1.18, 21.09], [-0.09, 8.09, 21.09], [-1.75, 1.7, 21.09], [-1.75, 7.57, 21.09], [-4.15, 1.85, 22.5], [-4.18, 7.47, 22.55], [-2.45, 1.53, 22.69], [-2.47, 7.78, 22.72], [-4.46, 4.68, 22.79], [-2.18, 0.03, 23.39], [-0.04, 3.2, 23.41], [-0.1, 6.17, 23.49], [-1.73, 2.82, 23.6], [-1.79, 6.52, 23.72], [-9.47, 0.21, 24.55], [-2.48, 5.82, 25.22], [-2.4, 3.39, 25.14], [-4.15, 6.44, 25.09], [-4.06, 2.83, 25.0], [-1.7, 6.24, 26.76], [-1.57, 2.64, 26.46], [-0.18, 7.23, 26.55], [-9.49, 2.92, 26.59], [-4.94, 4.58, 27.13], [-9.26, 4.64, 7.1], [-5.03, 3.32, 7.89], [-5.03, 5.95, 7.89], [-6.46, 2.55, 7.91], [-6.46, 6.73, 7.91], [-4.87, 9.26, 9.55], [-7.24, 5.91, 9.19], [-7.24, 3.36, 9.19], [-8.91, 6.42, 9.28], [-8.91, 2.85, 9.28], [-6.56, 6.45, 10.74], [-6.56, 2.81, 10.73], [-4.85, 6.13, 10.88], [-4.85, 3.14, 10.88], [-7.0, 9.27, 10.91], [-9.31, 4.63, 11.54], [-7.26, 7.76, 11.63], [-7.26, 1.51, 11.63], [-8.97, 7.45, 11.79], [-8.97, 1.81, 11.79], [-7.21, 4.63, 13.22], [-4.9, 1.18, 13.22], [-4.9, 8.09, 13.22], [-6.56, 1.7, 13.22], [-6.56, 7.57, 13.22], [-8.97, 1.83, 14.66], [-8.97, 7.44, 14.66], [-7.26, 1.49, 14.82], [-7.26, 7.78, 14.82], [-9.35, 4.63, 14.86], [-6.94, 0.0, 15.52], [-4.86, 3.15, 15.56], [-4.86, 6.12, 15.56], [-6.56, 2.81, 15.72], [-6.56, 6.46, 15.72], [-4.81, 0.0, 17.16], [-7.3, 5.81, 17.16], [-7.3, 3.46, 17.16], [-8.96, 6.34, 17.16], [-8.96, 2.93, 17.16], [-6.56, 6.46, 18.59], [-6.56, 2.81, 18.59], [-4.86, 6.12, 18.76], [-4.86, 3.15, 18.76], [-6.94, 0.0, 18.79], [-9.35, 4.63, 19.45], [-7.26, 7.78, 19.49], [-7.26, 1.49, 19.49], [-8.97, 7.44, 19.66], [-8.97, 1.83, 19.66], [-7.21, 4.63, 21.09], [-4.9, 1.18, 21.09], [-4.9, 8.09, 21.09], [-6.56, 1.7, 21.09], [-6.56, 7.57, 21.09], [-8.95, 1.88, 22.47], [-8.99, 7.48, 22.54], [-7.24, 1.54, 22.67], [-7.27, 7.77, 22.71], [-9.37, 4.7, 22.75], [-6.99, 0.03, 23.37], [-4.82, 3.18, 23.43], [-4.86, 6.15, 23.49], [-6.53, 2.89, 23.49], [-6.58, 6.48, 23.65], [-4.75, 0.06, 24.71], [-7.42, 5.81, 25.1], [-7.26, 3.34, 25.03], [-9.04, 6.44, 25.06], [-8.91, 2.83, 24.93], [-6.76, 6.55, 26.5], [-6.49, 2.22, 26.11], [-5.05, 6.52, 26.61], [-4.97, 2.92, 26.49], [-8.54, 4.28, 27.19], [-3.4, 5.31, 37.72], [-5.01, 7.62, 37.47], [-3.41, 7.62, 35.4], [-5.01, 5.3, 35.38], [-3.41, 5.31, 33.06], [-5.01, 7.62, 33.06], [-3.42, 7.66, 30.77], [-5.02, 5.34, 30.78], [-3.38, 5.38, 28.47], [-4.86, 7.83, 28.53], [-3.4, 0.67, 37.72], [-5.01, 2.99, 37.47], [-3.41, 2.99, 35.4], [-5.01, 0.67, 35.38], [-3.41, 0.67, 33.06], [-5.01, 2.99, 33.06], [-3.39, 3.02, 30.85], [-5.01, 0.72, 30.74], [-3.4, 0.76, 28.45], [-4.88, 3.05, 28.76], [-6.61, 5.31, 37.72], [-8.21, 7.62, 37.47], [-6.61, 7.62, 35.4], [-8.22, 5.3, 35.38], [-6.62, 5.31, 33.06], [-8.22, 7.62, 33.06], [-6.61, 7.65, 30.64], [-8.22, 5.3, 30.75], [-6.81, 5.14, 28.25], [-8.17, 7.63, 28.25], [-6.61, 0.67, 37.72], [-8.21, 2.99, 37.47], [-6.61, 2.99, 35.4], [-8.22, 0.67, 35.38], [-6.62, 0.67, 33.06], [-8.22, 2.99, 33.06], [-6.62, 2.97, 30.79], [-8.21, 0.62, 30.72], [-6.6, 1.0, 27.99], [-8.37, 2.81, 28.69], [-0.2, 5.31, 37.72], [-1.8, 7.62, 37.47], [-0.2, 7.62, 35.4], [-1.81, 5.3, 35.38], [-0.21, 5.31, 33.06], [-1.81, 7.62, 33.06], [-0.19, 7.62, 30.74], [-1.82, 5.32, 30.81], [-0.32, 5.25, 28.45], [-1.8, 7.76, 28.51], [-0.2, 0.67, 37.72], [-1.8, 2.99, 37.47], [-0.2, 2.99, 35.4], [-1.81, 0.67, 35.38], [-0.21, 0.67, 33.06], [-1.81, 2.99, 33.06], [-0.22, 2.96, 30.8], [-1.8, 0.65, 30.74], [-0.2, 0.56, 28.35], [-1.83, 3.07, 28.64]], "largest_force_eV_per_A": 0.076}, "notes_on_the_results": {"warnings": ["SrSi₆N₈'s bare levels, and so the dipole, are those of its partly filled plane, and may be far from a real surface's. So may the line-up, where the crystals hardly bond.", "The crystals have begun to react or mix, and the values include that. These atoms have lost at least half of their shortest bonds to their own crystal, and are bonded to the other: 1 N of SrSi₆N₈ (from Si to Ru)."]}, "run_times": ["structure search with the learned potential PET-MAD and D3 (210 atoms): 464 s on 16 vCPUs (AMD EPYC).", "r²SCAN+rVV10 potentials and edges of a bulk crystal in our DFT code (15 atoms): 15 s on 16 vCPUs (Intel Xeon).", "HSE06 band edges of a bulk crystal in our DFT code (15 atoms): 12 s on 16 vCPUs (AMD EPYC).", "r²SCAN+rVV10 relaxation of a slab in our DFT code, 3 runs (60 to 210 atoms): 218 to 638 s each on 16 vCPUs (Intel Xeon).", "r²SCAN+rVV10 single point of a slab in our DFT code (210 atoms): 291 s on 60 vCPUs (Intel Xeon).", "r²SCAN+rVV10 single point of a slab in our DFT code, 2 runs (60 to 150 atoms): 75 to 123 s each on 16 vCPUs (AMD EPYC, Intel Xeon)."]}